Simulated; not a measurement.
{"series": "Wet etching by F⁻, with 3 further water molecules: Si(OSiH₃)₂R–OSiH₃", "what_changes": "the group R on the centre", "about": "These values are gathered from the members' own records, and the series may have further members that aren't given here. A pair of members is compared in the methods that have both. The methods disagree on it if two put it in opposite orders, each by more than any stated margin, and it's otherwise too close to tell if one is within that margin. Signs are counted likewise. A percentage is null where the mean size is within the margin. Agreement between methods doesn't show that they're right.", "quantities": [{"quantity": "the free-energy barrier at 25 °C, in kJ/mol, as the largest rise from the separate reactants, their complex or an intermediate", "methods_and_checks": ["Each cluster is a free molecule, whose name gives the bond that breaks after a dash, or as atoms 1 and 2 of its SMILES, and one step's rate isn't a film's etch rate. The functionals' values are def2-TZVPD single points by PySCF 2.15.1, in SMD water unless another continuum is named, on B3LYP-D4's structures, which a learned potential proposed, and with B3LYP-D4's vibrations. Any CCSD(T) is Psi4 1.11's DLPNO, with MP2's correction to the basis limit and ωB97M-V's solvation. The separate reactants are the cluster alone, and the etchant with its waters, each at 1 mol/L but for water, which is pure. Every method's barrier is along the path whose top is the lowest found by ωB97M-V, though it may start from a minimum beside that path, and every method's highest free energy is on that same path, which needn't be the lowest by the other methods. These calculations missed their check against measurements. ωB97M-V's barriers are 13 kJ/mol (17%) off on average for molecules in water, and order 49 of 53 clearly different pairs rightly, but its differences are about as far off as the measured ones are large. Against films' etch rates it's 27 kJ/mol (30%) off for Si, Ge and their compounds, and 44 (54%) too low for metals' oxides. It orders only 24 of 35 clear pairs of films rightly, and wrongly makes nitride faster than silica in dilute HF, and Ge slower than Si in H₂O₂."], "members": [{"member": "Si(OSiH₃)₂(OH)–OSiH₃", "note": "Associative.", "ωB97M-V": 73.8, "PBE0-D3(BJ)": 77.0, "r²SCAN-D4": 64.8, "LC-ωPBE-D3(BJ)": 84.8, "CCSD(T)": 82.0, "ωB97M-V in C-PCM": 66.9}, {"member": "Si(OSiH₃)₂(O⁻)–OSiH₃", "note": "Associative. Its record lists a doubt.", "ωB97M-V": 75.2, "PBE0-D3(BJ)": 80.6, "r²SCAN-D4": 68.1, "LC-ωPBE-D3(BJ)": 84.8, "ωB97M-V in C-PCM": 67.2}, {"member": "Si(OSiH₃)₂F–OSiH₃", "note": "Associative. Its record lists a doubt.", "ωB97M-V": 72.9, "PBE0-D3(BJ)": 75.7, "r²SCAN-D4": 64.2, "LC-ωPBE-D3(BJ)": 82.9, "CCSD(T)": 78.5, "ωB97M-V in C-PCM": 74.7}, {"member": "SiH(OSiH₃)₂–OSiH₃", "note": "Associative.", "ωB97M-V": 67.3, "PBE0-D3(BJ)": 71.3, "r²SCAN-D4": 61.3, "LC-ωPBE-D3(BJ)": 77.4, "ωB97M-V in C-PCM": 66.5}, {"member": "Si(OSiH₃)₂(CH₃)–OSiH₃", "note": "Associative.", "ωB97M-V": 79.4, "PBE0-D3(BJ)": 86.2, "r²SCAN-D4": 74.7, "LC-ωPBE-D3(BJ)": 90.9, "CCSD(T)": 87.4, "ωB97M-V in C-PCM": 79.6}, {"member": "Si(OSiH₃)₂(NH₂)–OSiH₃", "note": "Associative.", "ωB97M-V": 71.8, "PBE0-D3(BJ)": 75.9, "r²SCAN-D4": 64.3, "LC-ωPBE-D3(BJ)": 82.3, "ωB97M-V in C-PCM": 73.9}, {"member": "Si(OSiH₃)₂(OCH₃)–OSiH₃", "note": "Associative.", "ωB97M-V": 78.6, "PBE0-D3(BJ)": 88.2, "r²SCAN-D4": 74.1, "LC-ωPBE-D3(BJ)": 91.6, "ωB97M-V in C-PCM": 81.2}, {"member": "Si(OPO(OH)₂)(OSiH₃)₂–OSiH₃", "note": "Associative.", "ωB97M-V": 24.1, "PBE0-D3(BJ)": 29.6, "r²SCAN-D4": 19.2, "LC-ωPBE-D3(BJ)": 26.7, "ωB97M-V in C-PCM": 18.5}, {"member": "Si(OSiH₃)₂(SiH₃)–OSiH₃", "note": "Associative.", "ωB97M-V": 68.5, "PBE0-D3(BJ)": 74.8, "r²SCAN-D4": 63.8, "LC-ωPBE-D3(BJ)": 79.2, "ωB97M-V in C-PCM": 67.7}], "agreement": {"margin": 4.0, "all methods": {"on_each_member's_sign": {"agree": 9, "disagree": 0}, "on_each_pair's_order": {"agree": 19, "disagree": 2, "too_close_to_tell": 15}}, "PBE0-D3(BJ) against ωB97M-V": {"on_each_member's_sign": {"agree": 9, "disagree": 0}, "on_each_pair's_order": {"agree": 24, "disagree": 0, "too_close_to_tell": 12}, "mean_difference": 5.3, "mean_absolute_difference_as_percent_of_the_mean_size": 7.8, "mean_absolute_difference_in_changes_between_members_as_percent_of_their_mean_size": 16.3}, "r²SCAN-D4 against ωB97M-V": {"on_each_member's_sign": {"agree": 9, "disagree": 0}, "on_each_pair's_order": {"agree": 21, "disagree": 0, "too_close_to_tell": 15}, "mean_difference": -6.34, "mean_absolute_difference_as_percent_of_the_mean_size": 9.3, "mean_absolute_difference_in_changes_between_members_as_percent_of_their_mean_size": 14.0}, "LC-ωPBE-D3(BJ) against ωB97M-V": {"on_each_member's_sign": {"agree": 9, "disagree": 0}, "on_each_pair's_order": {"agree": 25, "disagree": 0, "too_close_to_tell": 11}, "mean_difference": 9.89, "mean_absolute_difference_as_percent_of_the_mean_size": 14.6, "mean_absolute_difference_in_changes_between_members_as_percent_of_their_mean_size": 18.4}, "ωB97M-V in C-PCM against ωB97M-V": {"on_each_member's_sign": {"agree": 9, "disagree": 0}, "on_each_pair's_order": {"agree": 22, "disagree": 0, "too_close_to_tell": 14}, "mean_difference": -1.71, "mean_absolute_difference_as_percent_of_the_mean_size": 4.7, "mean_absolute_difference_in_changes_between_members_as_percent_of_their_mean_size": 31.5}, "CCSD(T) against ωB97M-V": {"on_each_member's_sign": {"agree": 3, "disagree": 0}, "on_each_pair's_order": {"agree": 2, "disagree": 0, "too_close_to_tell": 1}, "mean_difference": 7.27, "mean_absolute_difference_as_percent_of_the_mean_size": 9.6, "mean_absolute_difference_in_changes_between_members_as_percent_of_their_mean_size": 40.0}}}, {"quantity": "the path's highest free energy above the separate reactants at 25 °C, in kJ/mol", "methods_and_checks": ["Each cluster is a free molecule, whose name gives the bond that breaks after a dash, or as atoms 1 and 2 of its SMILES, and one step's rate isn't a film's etch rate. The functionals' values are def2-TZVPD single points by PySCF 2.15.1, in SMD water unless another continuum is named, on B3LYP-D4's structures, which a learned potential proposed, and with B3LYP-D4's vibrations. Any CCSD(T) is Psi4 1.11's DLPNO, with MP2's correction to the basis limit and ωB97M-V's solvation. The separate reactants are the cluster alone, and the etchant with its waters, each at 1 mol/L but for water, which is pure. Every method's barrier is along the path whose top is the lowest found by ωB97M-V, though it may start from a minimum beside that path, and every method's highest free energy is on that same path, which needn't be the lowest by the other methods. These calculations missed their check against measurements. ωB97M-V's barriers are 13 kJ/mol (17%) off on average for molecules in water, and order 49 of 53 clearly different pairs rightly, but its differences are about as far off as the measured ones are large. Against films' etch rates it's 27 kJ/mol (30%) off for Si, Ge and their compounds, and 44 (54%) too low for metals' oxides. It orders only 24 of 35 clear pairs of films rightly, and wrongly makes nitride faster than silica in dilute HF, and Ge slower than Si in H₂O₂."], "members": [{"member": "Si(OSiH₃)₂(OH)–OSiH₃", "ωB97M-V": 73.8, "PBE0-D3(BJ)": 77.0, "r²SCAN-D4": 64.8, "LC-ωPBE-D3(BJ)": 84.8, "CCSD(T)": 82.0, "ωB97M-V in C-PCM": 66.9}, {"member": "Si(OSiH₃)₂(O⁻)–OSiH₃", "ωB97M-V": 75.2, "PBE0-D3(BJ)": 80.6, "r²SCAN-D4": 68.1, "LC-ωPBE-D3(BJ)": 84.8, "ωB97M-V in C-PCM": 67.2}, {"member": "Si(OSiH₃)₂F–OSiH₃", "ωB97M-V": 72.9, "PBE0-D3(BJ)": 75.7, "r²SCAN-D4": 64.2, "LC-ωPBE-D3(BJ)": 82.9, "CCSD(T)": 78.5, "ωB97M-V in C-PCM": 74.7}, {"member": "SiH(OSiH₃)₂–OSiH₃", "ωB97M-V": 67.3, "PBE0-D3(BJ)": 71.3, "r²SCAN-D4": 61.3, "LC-ωPBE-D3(BJ)": 77.4, "ωB97M-V in C-PCM": 66.5}, {"member": "Si(OSiH₃)₂(CH₃)–OSiH₃", "ωB97M-V": 79.4, "PBE0-D3(BJ)": 86.2, "r²SCAN-D4": 74.7, "LC-ωPBE-D3(BJ)": 90.9, "CCSD(T)": 87.4, "ωB97M-V in C-PCM": 79.6}, {"member": "Si(OSiH₃)₂(NH₂)–OSiH₃", "ωB97M-V": 71.8, "PBE0-D3(BJ)": 75.9, "r²SCAN-D4": 64.3, "LC-ωPBE-D3(BJ)": 82.3, "ωB97M-V in C-PCM": 73.9}, {"member": "Si(OSiH₃)₂(OCH₃)–OSiH₃", "ωB97M-V": 78.6, "PBE0-D3(BJ)": 88.2, "r²SCAN-D4": 74.1, "LC-ωPBE-D3(BJ)": 91.6, "ωB97M-V in C-PCM": 81.2}, {"member": "Si(OPO(OH)₂)(OSiH₃)₂–OSiH₃", "ωB97M-V": 1.1, "PBE0-D3(BJ)": 3.1, "r²SCAN-D4": -9.1, "LC-ωPBE-D3(BJ)": 10.2, "ωB97M-V in C-PCM": -10.4}, {"member": "Si(OSiH₃)₂(SiH₃)–OSiH₃", "ωB97M-V": 68.5, "PBE0-D3(BJ)": 74.8, "r²SCAN-D4": 63.8, "LC-ωPBE-D3(BJ)": 79.2, "ωB97M-V in C-PCM": 67.7}], "agreement": {"margin": 4.0, "all methods": {"on_each_member's_sign": {"agree": 8, "disagree": 1}, "on_each_pair's_order": {"agree": 19, "disagree": 2, "too_close_to_tell": 15}}, "PBE0-D3(BJ) against ωB97M-V": {"on_each_member's_sign": {"agree": 8, "disagree": 0, "too_close_to_tell": 1}, "on_each_pair's_order": {"agree": 24, "disagree": 0, "too_close_to_tell": 12}, "mean_difference": 4.91, "mean_absolute_difference_as_percent_of_the_mean_size": 7.5, "mean_absolute_difference_in_changes_between_members_as_percent_of_their_mean_size": 13.8}, "r²SCAN-D4 against ωB97M-V": {"on_each_member's_sign": {"agree": 8, "disagree": 0, "too_close_to_tell": 1}, "on_each_pair's_order": {"agree": 21, "disagree": 0, "too_close_to_tell": 15}, "mean_difference": -6.93, "mean_absolute_difference_as_percent_of_the_mean_size": 10.6, "mean_absolute_difference_in_changes_between_members_as_percent_of_their_mean_size": 12.5}, "LC-ωPBE-D3(BJ) against ωB97M-V": {"on_each_member's_sign": {"agree": 8, "disagree": 0, "too_close_to_tell": 1}, "on_each_pair's_order": {"agree": 25, "disagree": 0, "too_close_to_tell": 11}, "mean_difference": 10.6, "mean_absolute_difference_as_percent_of_the_mean_size": 16.2, "mean_absolute_difference_in_changes_between_members_as_percent_of_their_mean_size": 6.6}, "ωB97M-V in C-PCM against ωB97M-V": {"on_each_member's_sign": {"agree": 8, "disagree": 0, "too_close_to_tell": 1}, "on_each_pair's_order": {"agree": 22, "disagree": 0, "too_close_to_tell": 14}, "mean_difference": -2.37, "mean_absolute_difference_as_percent_of_the_mean_size": 5.9, "mean_absolute_difference_in_changes_between_members_as_percent_of_their_mean_size": 29.0}, "CCSD(T) against ωB97M-V": {"on_each_member's_sign": {"agree": 3, "disagree": 0}, "on_each_pair's_order": {"agree": 2, "disagree": 0, "too_close_to_tell": 1}, "mean_difference": 7.27, "mean_absolute_difference_as_percent_of_the_mean_size": 9.6, "mean_absolute_difference_in_changes_between_members_as_percent_of_their_mean_size": 40.0}}}]}